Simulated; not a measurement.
{"material": "Cmcm TiSi₂(021) on P2₁/c La₂SiO₅(100)", "family": "metals on semiconductors and insulators", "design": {"substrate": "La2SiO5", "film": "TiSi2 Cmcm", "fit": 1}, "method": "One abrupt interface between two stoichiometric slabs in vacuum, at 0 K, with the film strained to the substrate. Indices are on the axes of each space group's standard setting. Each crystal was relaxed beforehand in r²SCAN+rVV10 in VASP. The learned potential PET-MAD ranked its faces and endings, and with D3 chose the arrangement, and but for magnetic metals and some other magnets set the film's thinning and inner displacements and each slab's far face, which DFT holds as they are. r²SCAN+rVV10 in our DFT code (PAW, 480 eV, dipole correction) relaxed up to 6 Å on each side of the interface, and the same atoms of each slab alone, for up to three pairs of endings. The values are those of the pair with the highest work of separation less the cost of its two cuts, which is the potential's less what the bare slabs gain in DFT. Band edges are those of the unstrained bulk crystals in HSE06, plus any spin–orbit shift from r²SCAN in VASP, lined up by the atoms' potentials in each slab's middle, and followed to the interface along any field there.", "check_against_measurements": {"summary": "The barriers were compared with published measurements on 249 pairs, whatever face was measured and with a pair's two barriers related by its measured gap, and were 0.45 eV off for electrons and 0.53 for holes (root mean square), with the largest misses on wide gaps. Their differences between two substrates under one metal beat predicting none, though for electrons only narrowly without the gaps of over 5 eV, but those between two metals on one substrate didn't: they were 0.44 eV off against 0.38, though 70% of those measured at 0.2 eV or more had the right sign. The works were compared with those of 62 pairs, mostly from liquid drops on ceramics or glass and then raised by 28% (the median by which the solid metals' calculated surface energies exceed their liquids' measured surface tensions), and were 0.76 J/m² too high on average, most of all on nitrides, SiC and diamond, and their differences were worse than predicting none (1.04 against 0.54 J/m²). The dipole is unchecked. Where two metals' barriers were calculated to differ by 0.65 eV or more, the measured difference was typically a third of that, so a ranking of metals is the calculation's, and may not hold in real contacts. The 25 electron barriers that were calculated at 0.6 eV or less, with 1.5 eV or more for holes, were 0.5 eV too low on average. About a fifth of the library was added after this comparison: most of its magnets, ordered alloys and semimetals, every crystal of over 24 atoms, and those with Pr, Nd or a noble gas. Eleven electron barriers with those metals, seven of them Cr's, were then 0.77 eV off, or 0.43 without Cr on BN, which was 2.2 eV too low. Three more were stopped unfinished.", "properties": {"electron barrier": {"bar": "missed, with an error in a change of substrate of 0.63 eV, against a bar of 0.40 and 1.31 for predicting no change", "least_change_taken_as_resolved": "0.65 eV"}, "hole barrier": {"bar": "missed, with an error in a change of substrate of 0.80 eV, against a bar of 0.40 and 1.71 for predicting no change", "least_change_taken_as_resolved": "0.8 eV"}}, "failed": {"a barrier's change between two metals on one substrate": "an error of 0.44 eV, against a bar of 0.40 and 0.38 for predicting no change", "work of separation": "an error in a change of 1.04 J/m², against a bar of 0.45 and 0.54 for predicting no change"}}, "known_limit": "Against measurements of liquid metals on crystals with a gap, this method's works of separation did worse than predicting no change. They are those of ideal, clean faces, and can be many times the measured ones, above all on diamond, SiC and nitrides.", "warnings": ["Only those faces of La₂SiO₅ that have small cells were tried, so it may have one of lower energy.", "Nothing tests how far the two crystals would react in time, or whether this interface could be grown. Other faces, endings or oxygen contents can give very different values."], "substrate": {"formula": "La2SiO5", "space_group": "P2_1/c", "lattice_lengths_A": [9.279, 7.502, 7.012], "face": "(100)", "cells_in_the_ending": 1, "outer_planes_before_relaxing": "La₂O₂, O₂ at 0.4 Å, Si₂O₂ at 1.0 Å, O₄ at 2.6 Å", "on_the_relaxed_bare_face": "each element's outermost atom lies at a depth of 0.0 Å for O, 0.1 Å for La and 0.6 Å for Si", "hse06_gap_eV": 6.24, "r2scan_rvv10_gap_without_spin_orbit_coupling_eV": 5.07, "spin_orbit_coupling_included": true, "bare_ionisation_energy_eV": 6.04, "bare_electron_affinity_eV": -0.2}, "film": {"formula": "TiSi2", "space_group": "Cmcm", "lattice_lengths_A": [3.522, 13.501, 3.563], "face": "(021)", "cells_in_the_ending": 1, "outer_planes_before_relaxing": "Si, Si at 0.4 Å, Ti₂ at 1.2 Å, Si at 1.9 Å", "on_the_relaxed_bare_face": "each element's outermost atom lies at a depth of 0.0 Å for Si and 1.0 Å for Ti", "note": "The lattice lengths are the unstrained crystal's, and the bare levels the strained film's.", "bare_work_function_eV": 4.86}, "fit": "4 cells of TiSi₂(021) on 2 of La₂SiO₅(100), with [100] along [001], in 105.2 Å² and 288 atoms; the film is strained by −0.5% and −1.7% in the plane and +0.5% along its normal", "values": {"electron_barrier_eV": 2.15, "hole_barrier_eV": 4.09, "work_of_separation_J_per_m2": 1.17, "shortest_distance_across_A": 1.77, "interface_dipole_eV": 2.91}, "standard_errors": {}, "definitions": {"electron_barrier_eV": "The substrate's conduction edge less the Fermi level.", "hole_barrier_eV": "The Fermi level less the substrate's valence edge.", "work_of_separation_J_per_m2": "The energy to part the interface into two relaxed slabs, with the film still strained.", "shortest_distance_across_A": "The shortest distance between an atom of the substrate and one of the film.", "interface_dipole_eV": "How far joining raises the film's levels against the substrate's, from where a common vacuum level puts them."}, "search": ["the learned potential PET-MAD, with D3's dispersion, relaxed 32 placings, and has a work of separation of 1.33 J/m² for this one", "La₂SiO₅ ends, before relaxing and in one cell of its face, in La₂O₂, O₂ at 0.4 Å, Si₂O₂ at 1.0 Å, O₄ at 2.6 Å", "TiSi₂ ends, before relaxing and in one cell of its face, in Si, Si at 0.4 Å, Ti₂ at 1.2 Å, Si at 1.9 Å"], "other_endings": [], "bonding": "shortest distance across 1.77 Å (Si–O, the film's atom first); contacts within 1.17 times their covalent radii and 0.7 Å of both atoms' shortest: Si–O 3.8 per nm² at 1.77–1.79 Å, Si–La 4.8 per nm² at 2.98–3.62 Å, Ti–La 1.9 per nm² at 3.64–3.68 Å", "structure": {"cell_A": [[7.012, 0.0, 0.0], [0.0, 15.003, 0.0], [0.0, 0.0, 51.2]], "symbols": "O O La La O O Si Si O O O O O O La La La La O O O O O O Si Si O O La La O O O O La La O O Si Si O O O O O O La La La La O O O O O O Si Si O O La La O O O O La La O O Si Si O O O O O O La La La La O O O O O O Si Si O O La La O O O O La La O O Si Si O O O O O O La La La La O O O O O O Si Si O O La La O O O O La La O O Si Si O O O O O O La La La La O O O O O O Si Si O O La La O O O O La La O O Si Si O O O O O O La La La La O O O O O O Si Si O O La La O O Si Si Ti Ti Si Si Si Si Ti Ti Si Si Si Si Ti Ti Si Si Si Si Ti Ti Si Si Si Si Ti Ti Si Si Si Si Ti Ti Si Si Si Si Ti Ti Si Si Si Si Ti Ti Si Si Si Si Ti Ti Si Si Si Si Ti Ti Si Si Si Si Ti Ti Si Si Si Si Ti Ti Si Si Si Si Ti Ti Si Si Si Si Ti Ti Si Si Si Si Ti Ti Si Si Si Si Ti Ti Si Si", "substrate_atoms": 192, "positions_from_the_learned_potential_A": [[3.19, 2.06, 6.55], [6.69, 1.68, 6.56], [3.08, 4.42, 6.53], [6.58, 6.83, 6.52], [5.38, 4.18, 6.51], [1.88, 7.06, 6.51], [3.0, 0.57, 7.14], [6.5, 3.17, 7.14], [0.81, 4.18, 7.17], [4.32, 7.07, 7.17], [2.75, 0.82, 8.78], [6.26, 2.93, 8.79], [3.13, 4.63, 8.78], [6.64, 6.61, 8.78], [0.79, 4.69, 9.66], [4.3, 6.56, 9.66], [4.02, 2.74, 9.91], [0.52, 1.01, 9.9], [1.76, 2.82, 10.79], [5.26, 0.93, 10.79], [2.02, 6.49, 10.86], [5.53, 4.76, 10.86], [4.12, 3.22, 12.37], [0.61, 0.53, 12.37], [1.83, 6.92, 12.42], [5.33, 4.34, 12.42], [6.6, 3.47, 13.0], [3.09, 0.28, 13.0], [1.92, 2.6, 13.22], [5.43, 1.15, 13.22], [1.59, 5.65, 13.38], [5.09, 5.61, 13.38], [0.29, 1.86, 15.01], [3.79, 1.89, 15.01], [6.96, 4.91, 15.17], [3.46, 6.35, 15.17], [2.29, 4.03, 15.38], [5.79, 7.22, 15.38], [0.05, 0.58, 15.96], [3.55, 3.17, 15.96], [4.77, 4.28, 16.01], [1.26, 6.97, 16.01], [6.86, 0.99, 17.54], [3.36, 2.76, 17.54], [0.12, 4.7, 17.59], [3.62, 6.55, 17.59], [4.86, 4.69, 18.49], [1.36, 6.57, 18.49], [1.06, 2.82, 18.69], [4.57, 0.94, 18.69], [5.81, 2.8, 19.58], [2.3, 0.95, 19.58], [6.07, 6.51, 19.64], [2.57, 4.74, 19.64], [1.16, 3.22, 21.16], [4.66, 0.53, 21.16], [5.88, 6.92, 21.22], [2.37, 4.34, 21.22], [3.64, 3.47, 21.79], [0.13, 0.28, 21.79], [5.97, 2.6, 22.01], [2.47, 1.15, 22.01], [5.64, 5.65, 22.17], [2.13, 5.61, 22.17], [4.34, 1.86, 23.8], [0.83, 1.89, 23.8], [4.0, 4.91, 23.96], [0.5, 6.35, 23.96], [6.34, 4.03, 24.18], [2.83, 7.22, 24.18], [4.1, 0.58, 24.76], [0.59, 3.17, 24.76], [1.8, 4.28, 24.81], [5.31, 6.97, 24.81], [3.89, 0.98, 26.33], [0.4, 2.77, 26.33], [4.15, 4.72, 26.38], [0.67, 6.53, 26.38], [1.89, 4.69, 27.27], [5.4, 6.58, 27.27], [5.12, 2.84, 27.47], [1.59, 0.93, 27.51], [2.92, 2.8, 28.32], [6.3, 0.93, 28.34], [3.11, 6.45, 28.48], [6.52, 4.81, 28.48], [5.22, 3.27, 30.11], [1.59, 0.54, 29.99], [3.13, 6.99, 30.04], [6.54, 4.24, 30.02], [0.72, 3.16, 30.13], [4.07, 0.43, 30.51], [2.91, 2.8, 30.69], [6.35, 0.97, 30.7], [3.27, 5.66, 31.0], [6.77, 5.51, 31.03], [3.19, 9.56, 6.55], [6.69, 9.19, 6.56], [3.08, 11.92, 6.53], [6.58, 14.33, 6.52], [5.38, 11.69, 6.51], [1.88, 14.56, 6.51], [3.0, 8.07, 7.14], [6.5, 10.67, 7.14], [0.81, 11.68, 7.17], [4.32, 14.57, 7.17], [2.75, 8.32, 8.78], [6.26, 10.43, 8.79], [3.13, 12.14, 8.78], [6.64, 14.11, 8.78], [0.79, 12.2, 9.66], [4.3, 14.06, 9.66], [4.02, 10.24, 9.91], [0.52, 8.51, 9.9], [1.76, 10.32, 10.79], [5.26, 8.43, 10.79], [2.02, 13.99, 10.86], [5.53, 12.26, 10.86], [4.12, 10.72, 12.37], [0.61, 8.03, 12.37], [1.83, 14.42, 12.42], [5.33, 11.84, 12.42], [6.6, 10.97, 13.0], [3.09, 7.78, 13.0], [1.92, 10.1, 13.22], [5.43, 8.66, 13.22], [1.59, 13.15, 13.38], [5.09, 13.11, 13.38], [0.29, 9.36, 15.01], [3.79, 9.4, 15.01], [6.96, 12.41, 15.17], [3.46, 13.85, 15.17], [2.29, 11.53, 15.38], [5.79, 14.72, 15.38], [0.05, 8.09, 15.96], [3.55, 10.67, 15.96], [4.77, 11.78, 16.01], [1.26, 14.47, 16.01], [6.86, 8.5, 17.54], [3.36, 10.26, 17.54], [0.12, 12.2, 17.59], [3.62, 14.05, 17.59], [4.86, 12.19, 18.49], [1.36, 14.07, 18.49], [1.06, 10.32, 18.69], [4.57, 8.44, 18.69], [5.81, 10.3, 19.58], [2.3, 8.45, 19.58], [6.07, 14.01, 19.64], [2.57, 12.25, 19.64], [1.16, 10.72, 21.16], [4.66, 8.03, 21.16], [5.88, 14.42, 21.22], [2.37, 11.84, 21.22], [3.64, 10.97, 21.79], [0.13, 7.78, 21.79], [5.97, 10.1, 22.01], [2.47, 8.66, 22.01], [5.64, 13.15, 22.17], [2.13, 13.11, 22.17], [4.34, 9.36, 23.8], [0.83, 9.4, 23.8], [4.0, 12.41, 23.96], [0.5, 13.85, 23.96], [6.34, 11.53, 24.18], [2.83, 14.72, 24.18], [4.1, 8.09, 24.76], [0.59, 10.67, 24.76], [1.8, 11.78, 24.81], [5.31, 14.47, 24.81], [3.92, 8.49, 26.33], [0.4, 10.27, 26.33], [4.16, 12.19, 26.4], [0.65, 14.06, 26.4], [1.88, 12.2, 27.28], [5.37, 14.05, 27.27], [5.14, 10.32, 27.48], [1.65, 8.41, 27.48], [2.86, 10.3, 28.33], [6.46, 8.44, 28.34], [3.05, 13.97, 28.54], [6.62, 12.32, 28.53], [5.22, 10.68, 29.93], [1.82, 7.98, 30.08], [2.84, 14.48, 30.08], [6.45, 11.76, 30.07], [0.68, 10.8, 30.45], [4.34, 8.03, 30.26], [3.01, 10.28, 30.68], [6.58, 8.51, 30.72], [2.46, 13.17, 31.01], [6.01, 13.01, 31.03], [5.51, 8.39, 44.69], [5.51, 11.8, 44.34], [0.25, 6.8, 43.65], [0.25, 9.97, 43.4], [0.26, 12.52, 42.81], [5.51, 8.16, 42.38], [5.51, 10.38, 41.58], [0.26, 5.88, 41.18], [0.25, 8.4, 40.51], [0.25, 11.64, 40.24], [5.51, 6.67, 39.62], [5.51, 9.73, 39.25], [5.51, 11.93, 38.41], [0.25, 7.5, 38.05], [0.24, 10.03, 37.4], [0.27, 13.25, 37.14], [5.49, 8.27, 36.49], [5.51, 11.32, 36.07], [0.22, 6.01, 35.27], [0.18, 9.14, 34.88], [0.3, 11.72, 34.27], [5.44, 7.33, 34.03], [5.45, 9.92, 33.36], [5.69, 13.27, 32.74], [3.76, 0.89, 44.69], [3.76, 4.29, 44.34], [5.51, 14.3, 43.65], [5.51, 2.46, 43.4], [5.51, 5.02, 42.81], [3.76, 0.66, 42.38], [3.76, 2.88, 41.58], [5.52, 13.38, 41.18], [5.51, 0.9, 40.51], [5.51, 4.14, 40.24], [3.76, 14.17, 39.62], [3.76, 2.23, 39.25], [3.76, 4.43, 38.41], [5.52, 15.0, 38.05], [5.52, 2.53, 37.41], [5.5, 5.75, 37.14], [3.79, 0.77, 36.47], [3.75, 3.82, 36.08], [5.55, 13.52, 35.26], [5.59, 1.63, 34.89], [5.48, 4.22, 34.26], [3.82, 14.85, 33.99], [3.82, 2.4, 33.5], [3.62, 5.8, 32.75], [2.01, 8.39, 44.69], [2.01, 11.8, 44.34], [3.76, 6.8, 43.65], [3.76, 9.97, 43.4], [3.76, 12.52, 42.81], [2.01, 8.16, 42.38], [2.01, 10.38, 41.58], [3.76, 5.88, 41.18], [3.76, 8.4, 40.51], [3.76, 11.64, 40.24], [2.01, 6.67, 39.62], [2.01, 9.73, 39.25], [2.01, 11.93, 38.41], [3.75, 7.5, 38.05], [3.76, 10.03, 37.41], [3.78, 13.25, 37.14], [1.98, 8.28, 36.47], [2.02, 11.32, 36.08], [3.72, 6.02, 35.27], [3.75, 9.14, 34.89], [3.78, 11.73, 34.24], [1.95, 7.34, 34.01], [1.95, 9.87, 33.46], [2.12, 13.31, 32.75], [0.25, 0.89, 44.69], [0.25, 4.29, 44.34], [2.01, 14.3, 43.65], [2.01, 2.46, 43.4], [2.01, 5.02, 42.81], [0.25, 0.66, 42.38], [0.25, 2.88, 41.58], [2.01, 13.38, 41.18], [2.01, 0.9, 40.51], [2.01, 4.14, 40.24], [0.26, 14.17, 39.62], [0.26, 2.23, 39.25], [0.26, 4.43, 38.41], [2.03, 15.0, 38.05], [2.02, 2.53, 37.41], [1.99, 5.75, 37.14], [0.28, 0.77, 36.49], [0.25, 3.82, 36.07], [2.05, 13.52, 35.27], [2.02, 1.64, 34.89], [1.98, 4.23, 34.26], [0.33, 14.84, 34.04], [0.32, 2.41, 33.36], [0.1, 5.76, 32.74]], "relaxed_positions_A": [[3.19, 2.06, 6.55], [6.69, 1.68, 6.56], [3.08, 4.42, 6.53], [6.58, 6.83, 6.52], [5.38, 4.18, 6.51], [1.88, 7.06, 6.51], [3.0, 0.57, 7.14], [6.5, 3.17, 7.14], [0.81, 4.18, 7.17], [4.32, 7.07, 7.17], [2.75, 0.82, 8.78], [6.26, 2.93, 8.79], [3.13, 4.63, 8.78], [6.64, 6.61, 8.78], [0.79, 4.69, 9.66], [4.3, 6.56, 9.66], [4.02, 2.74, 9.91], [0.52, 1.01, 9.9], [1.76, 2.82, 10.79], [5.26, 0.93, 10.79], [2.02, 6.49, 10.86], [5.53, 4.76, 10.86], [4.12, 3.22, 12.37], [0.61, 0.53, 12.37], [1.83, 6.92, 12.42], [5.33, 4.34, 12.42], [6.6, 3.47, 13.0], [3.09, 0.28, 13.0], [1.92, 2.6, 13.22], [5.43, 1.15, 13.22], [1.59, 5.65, 13.38], [5.09, 5.61, 13.38], [0.29, 1.86, 15.01], [3.79, 1.89, 15.01], [6.96, 4.91, 15.17], [3.46, 6.35, 15.17], [2.29, 4.03, 15.38], [5.79, 7.22, 15.38], [0.05, 0.58, 15.96], [3.55, 3.17, 15.96], [4.77, 4.28, 16.01], [1.26, 6.97, 16.01], [6.86, 0.99, 17.54], [3.36, 2.76, 17.54], [0.12, 4.7, 17.59], [3.62, 6.55, 17.59], [4.86, 4.69, 18.49], [1.36, 6.57, 18.49], [1.06, 2.82, 18.69], [4.57, 0.94, 18.69], [5.81, 2.8, 19.58], [2.3, 0.95, 19.58], [6.07, 6.51, 19.64], [2.57, 4.74, 19.64], [1.16, 3.22, 21.16], [4.66, 0.53, 21.16], [5.88, 6.92, 21.22], [2.37, 4.34, 21.22], [3.64, 3.47, 21.79], [0.13, 0.28, 21.79], [5.97, 2.6, 22.01], [2.47, 1.15, 22.01], [5.64, 5.65, 22.17], [2.13, 5.61, 22.17], [4.34, 1.86, 23.8], [0.83, 1.89, 23.8], [4.0, 4.91, 23.96], [0.5, 6.35, 23.96], [6.34, 4.03, 24.18], [2.83, 7.22, 24.18], [4.1, 0.58, 24.76], [0.59, 3.17, 24.76], [1.8, 4.28, 24.81], [5.31, 6.97, 24.81], [3.89, 0.98, 26.34], [0.4, 2.76, 26.34], [4.16, 4.71, 26.38], [0.67, 6.54, 26.39], [1.88, 4.67, 27.27], [5.4, 6.58, 27.28], [5.12, 2.84, 27.49], [1.58, 0.92, 27.52], [2.91, 2.79, 28.31], [6.3, 0.93, 28.34], [3.1, 6.4, 28.5], [6.53, 4.84, 28.5], [5.21, 3.28, 30.11], [1.59, 0.5, 29.99], [3.15, 6.96, 30.04], [6.54, 4.25, 30.04], [0.72, 3.17, 30.14], [4.09, 0.42, 30.46], [2.91, 2.74, 30.68], [6.34, 0.97, 30.72], [3.27, 5.67, 31.06], [6.75, 5.5, 31.08], [3.19, 9.56, 6.55], [6.69, 9.19, 6.56], [3.08, 11.92, 6.53], [6.58, 14.33, 6.52], [5.38, 11.69, 6.51], [1.88, 14.56, 6.51], [3.0, 8.07, 7.14], [6.5, 10.67, 7.14], [0.81, 11.68, 7.17], [4.32, 14.57, 7.17], [2.75, 8.32, 8.78], [6.26, 10.43, 8.79], [3.13, 12.14, 8.78], [6.64, 14.11, 8.78], [0.79, 12.2, 9.66], [4.3, 14.06, 9.66], [4.02, 10.24, 9.91], [0.52, 8.51, 9.9], [1.76, 10.32, 10.79], [5.26, 8.43, 10.79], [2.02, 13.99, 10.86], [5.53, 12.26, 10.86], [4.12, 10.72, 12.37], [0.61, 8.03, 12.37], [1.83, 14.42, 12.42], [5.33, 11.84, 12.42], [6.6, 10.97, 13.0], [3.09, 7.78, 13.0], [1.92, 10.1, 13.22], [5.43, 8.66, 13.22], [1.59, 13.15, 13.38], [5.09, 13.11, 13.38], [0.29, 9.36, 15.01], [3.79, 9.4, 15.01], [6.96, 12.41, 15.17], [3.46, 13.85, 15.17], [2.29, 11.53, 15.38], [5.79, 14.72, 15.38], [0.05, 8.09, 15.96], [3.55, 10.67, 15.96], [4.77, 11.78, 16.01], [1.26, 14.47, 16.01], [6.86, 8.5, 17.54], [3.36, 10.26, 17.54], [0.12, 12.2, 17.59], [3.62, 14.05, 17.59], [4.86, 12.19, 18.49], [1.36, 14.07, 18.49], [1.06, 10.32, 18.69], [4.57, 8.44, 18.69], [5.81, 10.3, 19.58], [2.3, 8.45, 19.58], [6.07, 14.01, 19.64], [2.57, 12.25, 19.64], [1.16, 10.72, 21.16], [4.66, 8.03, 21.16], [5.88, 14.42, 21.22], [2.37, 11.84, 21.22], [3.64, 10.97, 21.79], [0.13, 7.78, 21.79], [5.97, 10.1, 22.01], [2.47, 8.66, 22.01], [5.64, 13.15, 22.17], [2.13, 13.11, 22.17], [4.34, 9.36, 23.8], [0.83, 9.4, 23.8], [4.0, 12.41, 23.96], [0.5, 13.85, 23.96], [6.34, 11.53, 24.18], [2.83, 14.72, 24.18], [4.1, 8.09, 24.76], [0.59, 10.67, 24.76], [1.8, 11.78, 24.81], [5.31, 14.47, 24.81], [3.92, 8.49, 26.34], [0.4, 10.26, 26.33], [4.17, 12.18, 26.4], [0.65, 14.06, 26.4], [1.87, 12.18, 27.28], [5.36, 14.05, 27.28], [5.15, 10.31, 27.5], [1.65, 8.4, 27.51], [2.87, 10.31, 28.34], [6.48, 8.44, 28.33], [3.05, 13.92, 28.54], [6.62, 12.34, 28.54], [5.23, 10.69, 29.95], [1.83, 7.96, 30.1], [2.85, 14.45, 30.08], [6.46, 11.77, 30.08], [0.7, 10.81, 30.45], [4.37, 8.0, 30.23], [3.03, 10.24, 30.69], [6.6, 8.51, 30.74], [2.51, 13.16, 31.05], [6.05, 13.02, 31.06], [5.52, 8.41, 44.74], [5.53, 11.81, 44.39], [0.27, 6.81, 43.7], [0.27, 9.98, 43.45], [0.27, 12.54, 42.86], [5.53, 8.18, 42.43], [5.52, 10.4, 41.63], [0.27, 5.9, 41.23], [0.27, 8.42, 40.56], [0.27, 11.66, 40.29], [5.53, 6.69, 39.67], [5.53, 9.75, 39.3], [5.53, 11.95, 38.46], [0.26, 7.53, 38.07], [0.26, 10.07, 37.44], [0.28, 13.28, 37.16], [5.5, 8.32, 36.51], [5.53, 11.36, 36.11], [0.22, 6.05, 35.27], [0.19, 9.19, 34.86], [0.3, 11.78, 34.32], [5.45, 7.39, 34.04], [5.45, 9.98, 33.36], [5.71, 13.3, 32.78], [3.77, 0.91, 44.74], [3.77, 4.31, 44.39], [5.53, 14.32, 43.7], [5.53, 2.48, 43.45], [5.53, 5.03, 42.86], [3.77, 0.68, 42.43], [3.77, 2.89, 41.63], [5.53, 13.4, 41.23], [5.53, 0.92, 40.56], [5.53, 4.16, 40.29], [3.77, 14.19, 39.67], [3.77, 2.25, 39.3], [3.77, 4.45, 38.46], [5.54, 15.03, 38.07], [5.53, 2.57, 37.44], [5.51, 5.77, 37.16], [3.8, 0.82, 36.5], [3.76, 3.86, 36.11], [5.57, 13.55, 35.26], [5.61, 1.69, 34.87], [5.5, 4.28, 34.32], [3.84, 14.9, 34.02], [3.86, 2.45, 33.49], [3.62, 5.86, 32.8], [2.02, 8.41, 44.74], [2.02, 11.81, 44.39], [3.77, 6.81, 43.7], [3.77, 9.98, 43.45], [3.77, 12.54, 42.86], [2.02, 8.18, 42.43], [2.02, 10.4, 41.63], [3.78, 5.9, 41.23], [3.77, 8.42, 40.56], [3.77, 11.66, 40.29], [2.02, 6.69, 39.67], [2.02, 9.75, 39.3], [2.02, 11.95, 38.46], [3.76, 7.53, 38.07], [3.77, 10.06, 37.44], [3.79, 13.27, 37.16], [1.99, 8.32, 36.5], [2.03, 11.36, 36.11], [3.73, 6.05, 35.27], [3.74, 9.19, 34.86], [3.8, 11.8, 34.29], [1.95, 7.39, 34.03], [1.94, 9.93, 33.47], [2.15, 13.36, 32.79], [0.27, 0.91, 44.74], [0.27, 4.31, 44.39], [2.02, 14.32, 43.7], [2.02, 2.48, 43.45], [2.02, 5.03, 42.86], [0.27, 0.68, 42.43], [0.27, 2.89, 41.63], [2.02, 13.4, 41.23], [2.02, 0.92, 40.56], [2.02, 4.16, 40.29], [0.27, 14.19, 39.67], [0.27, 2.25, 39.3], [0.27, 4.45, 38.46], [2.04, 15.03, 38.08], [2.02, 2.56, 37.44], [2.0, 5.77, 37.16], [0.3, 0.82, 36.51], [0.26, 3.86, 36.11], [2.07, 13.55, 35.27], [2.05, 1.69, 34.86], [1.99, 4.3, 34.31], [0.34, 14.9, 34.04], [0.34, 2.48, 33.37], [0.1, 5.79, 32.78]], "largest_force_eV_per_A": 0.056}, "run_times": ["structure search with the learned potential PET-MAD and D3 (288 atoms): 826 s on 16 vCPUs (AMD EPYC).", "r²SCAN+rVV10 potentials and edges of a bulk crystal in our DFT code (32 atoms): 19 s on 16 vCPUs (Intel Xeon).", "HSE06 band edges of a bulk crystal in our DFT code (32 atoms): 12 s on 60 vCPUs (AMD EPYC).", "r²SCAN+rVV10 relaxation of a slab in our DFT code, 3 runs (96 to 288 atoms): 63 to 1,284 s each on 16 vCPUs (AMD EPYC, Intel Xeon).", "r²SCAN+rVV10 single point of a slab in our DFT code (288 atoms): 648 s on 60 vCPUs (Intel Xeon).", "r²SCAN+rVV10 single point of a slab in our DFT code, 2 runs (96 to 192 atoms): 62 to 274 s each on 16 vCPUs (AMD EPYC)."]}